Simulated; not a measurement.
{"series": "Core-level shifts of the host's atoms around a guest on a site of As next to Si on a site of Al in zinc-blende AlAs", "what_changes": "the guest and the charge, and with them at times the shape or the kind of site", "about": "These values are gathered from the members' own records, and the series may have further members that aren't given here. A pair of members is compared in the methods that have both. The methods disagree on it if two put it in opposite orders, each by more than any stated margin, and it's otherwise too close to tell if one is within that margin. Signs are counted likewise. A percentage is null where the mean size is within the margin. Agreement between methods doesn't show that they're right.", "quantities": [{"quantity": "the Al 2p shift of the defect's own Al, or else of the one whose bonds it changes most, or if our count of bonds finds none, of the one within 5.5 Å that has the largest initial-state shift, against its own site in the perfect crystal (or, if it's on none, the mean of the sites), in eV", "methods_and_checks": ["Each is a ΔSCF shift in VASP, with a whole core hole, on r²SCAN's structure in a cell of 216 sites, and is positive for a higher binding energy. A small v is a vacancy. This method missed its lab check: r²SCAN's shifts of hosts' atoms were a mean 56% off those measured for the same bonds at surfaces, at interfaces and in films, mostly too large at charged defects and too small at neutral ones, and its shifts of guests were 89% off. That of Si–H in silicon had the wrong sign, and no metal's line was checked. In our tests on a few gas molecules, the frozen core of this PAW file for Al put two Al 2p shifts a mean 0.15 eV (12%) off all-electron ΔSCF's in PySCF. With one k-point, atoms that should be alike beside a deep defect in silicon can differ in their places and shifts, and the most shifted of them is the one given. This host has shown the same error."], "members": [{"member": "C_As–Si_Al(0)", "note": "The Al is on or near a site of its own, 2.1 Å from the nearest part of the defect, and has 1 C at 2.08 Å and 3 As at 2.51 to 2.54 Å.", "r²SCAN": 0.19, "HSE06": 0.19, "PBEsol": 0.18}, {"member": "O_As–Si_Al(0)", "note": "The Al is on or near a site of its own, 1.9 Å from the nearest part of the defect, and has 1 O at 1.89 Å and 3 As at 2.46 to 2.52 Å.", "r²SCAN": 0.84, "HSE06": 0.85, "PBEsol": 0.75}], "agreement": {"margin": 0.1, "all methods": {"on_each_member's_sign": {"agree": 2, "disagree": 0}, "on_each_pair's_order": {"agree": 1, "disagree": 0}}, "HSE06 against r²SCAN": {"on_each_member's_sign": {"agree": 2, "disagree": 0}, "on_each_pair's_order": {"agree": 1, "disagree": 0}, "mean_difference": 0.005, "mean_absolute_difference_as_percent_of_the_mean_size": 1.0, "mean_absolute_difference_in_changes_between_members_as_percent_of_their_mean_size": 1.5}, "PBEsol against r²SCAN": {"on_each_member's_sign": {"agree": 2, "disagree": 0}, "on_each_pair's_order": {"agree": 1, "disagree": 0}, "mean_difference": -0.05, "mean_absolute_difference_as_percent_of_the_mean_size": 9.7, "mean_absolute_difference_in_changes_between_members_as_percent_of_their_mean_size": 12.3}}}]}